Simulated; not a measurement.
{"formula": "BiCm3O3", "space_group": "C2/m", "property": "orbital make-up of the electronic states", "method": {"name": "r²SCAN, with Löwdin's projections of the states", "program": "our DFT code", "known_error": "In our tests on 61 crystals, our DFT code and VASP agreed within 0.05 eV on a centre and 1 point on a share nine times in ten, but another choice of orbitals often changes a share by 10 to 60% of itself, and typically moves a centre by 0.1 eV, or by 0.3 for an early metal's d and 0.7 for a metal's p."}, "notes": ["Our DFT code projects the states on free atoms' orbitals, made orthogonal by Löwdin's method, and our own script averages over energy, so counts and shares are approximate.", "A shell's centre is the mean energy of the middle 80% of its filled states, over all its element's atoms, and its marks are the means around their 10% and 90% points. Its count includes its share of the bonds, so a formally empty shell has one too.", "What a shell has below the lowest energy that is counted, as in the 2s bands of N, O and F, is left out, so its count can be short.", "Energies are from the valence-band top, and states are counted down to −12 eV, or −17 for Bi 6s. A shell may have gaps between its marks, so its centre is a mean and needn't be a level. Weight in a distant band can pull a mark far out, and the centre too.", "In reality the 5f states of Cm are much changed by spin–orbit coupling and by correlation, which are left out, so their figures are only a rough guide.", "The shares of the highest filled and the lowest empty state are means over any states that are degenerate with them. Those within 0.3 eV can differ, since a flatter band nearby can outweigh that state.", "The rest of the states lies in shells that aren't named, such as most elements' outer s, or in no orbital, as between the atoms. At the lowest empty state it is so large that the named shells are a poor description. Most metals' empty p shells aren't projected on, so their neighbours' counts and shares take in part of that weight.", "The d shell of Cm is wide enough to take in part of the neighbours' states, so its weight in the filled states can be too high.", "These states are calculated without spin–orbit coupling, which would split Bi 6p, and could mix or swap the make-up of the band edges.", "The remaining notes are on the crystal's structure and ground state.", "Nearly all the compounds of Cm from which the hull is built are copies of like elements' compounds, so a missing competing phase is likelier than usual.", "The ground state's band edges weren't searched for again with spin–orbit coupling, so its gap with that may be too wide. The ground state's two gaps alone don't show whether spin–orbit coupling has inverted the bands.", "With spin–orbit coupling a gap in r²SCAN is usually too narrow, unless the bands are inverted, so it needn't be nearer the real one than the gap without.", "r²SCAN can choose the wrong magnetic order, or give one to a crystal that really has none."], "caution": "The crystal's structure or ground state is in some doubt; see the notes after the results.", "structure": {"cell": {"a": 13.545, "b": 4.002, "c": 12.071, "beta": 118.85}, "sites": [["Bi", "4i", 0.1221, 0, 0.1809], ["Cm", "4i", 0.1521, 0, 0.7042], ["Cm", "4i", 0.371, 0, 0.5996], ["Cm", "4i", 0.3801, 0, 0.0586], ["O", "4i", 0.1593, 0, 0.511], ["O", "4i", 0.1903, 0, 0.9101], ["O", "4i", 0.437, 0, 0.2988]], "relaxed_in": "r²SCAN", "starting_structure": "a guess, made by putting other elements into another crystal's structure, with its cell estimated from like compounds, by learned potentials and a fit to DFT's volumes"}, "values": {"filled_shells": {"Bi 6s": {"electrons_per_atom": 1.6, "centre_eV": -10.87, "lower_mark_eV": -11.3, "upper_mark_eV": -9.3}, "Bi 6p": {"electrons_per_atom": 3.8, "centre_eV": -2.24, "lower_mark_eV": -4.0, "upper_mark_eV": -1.0}, "Cm 6d": {"electrons_per_atom": 1.4, "centre_eV": -4.77, "lower_mark_eV": -7.8, "upper_mark_eV": -1.6}, "Cm 5f": {"electrons_per_atom": 7.1, "centre_eV": -3.75, "lower_mark_eV": -4.8, "upper_mark_eV": -3.2}, "O 2p": {"electrons_per_atom": 4.8, "centre_eV": -5.53, "lower_mark_eV": -6.4, "upper_mark_eV": -3.7}}, "shares_within_0.3_eV_of_the_valence_band_top_percent": {"Bi 6p": 55, "Cm 6d": 23, "Cm 5f": 16, "O 2p": 4, "the rest": 3}, "shares_within_0.3_eV_of_the_conduction_band_bottom_percent": {"Cm 6d": 43, "Cm 5f": 37, "O 2p": 5, "Bi 6p": 2, "Bi 6s": 1, "the rest": 13}, "shares_of_the_highest_filled_state_percent": {"Bi 6p": 54, "Cm 6d": 20, "Cm 5f": 20, "O 2p": 4, "the rest": 1}, "shares_of_the_lowest_empty_state_percent": {"Cm 5f": 16, "Cm 6d": 13, "Bi 6s": 10, "O 2p": 4, "Bi 6p": 3, "the rest": 54}}, "ground_state": {"method": "r²SCAN", "program": "our DFT code", "energy_above_hull_meV_per_atom": 0, "magnetic_order": "antiferromagnetic"}, "notes_on_the_results": {"notes": ["The remaining notes are on the crystal's structure and ground state.", "In r²SCAN, a gap as narrow as this crystal's is often half the real one, or less."]}, "run_times": {"this_property": ["Our DFT code, r²SCAN single point with density of states (28 atoms, 60 k-points, 432-point k-mesh for the density of states, spin-polarised): 3.4 min on 16 vCPUs (AMD EPYC)."]}}